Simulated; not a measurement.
{"property": "ideal tensile strength", "host": "BAs", "host_structure": "zinc-blende", "load": "tension along [1 0 0]", "series": ["Ideal strengths of zinc-blende BAs", "The ideal strength of zinc-blende crystals in tension along [1 0 0]"], "definition": "The crystal is stretched along [1 0 0], which is z, with its atoms and the other five stresses relaxed. The x axis is along [0 1 0]. The ideal strength is the first peak of the true stress against the engineering strain, along a path that keeps the cell's periodicity and the symmetry that the load leaves. It is an upper bound for a crystal with no defects, and real ones usually fail far below it.", "method": "r²SCAN, PBEsol and RPBE each relaxed the crystal and followed its own path, in VASP 6.6.1 (a patched build), in a cell of 2 atoms with 10,648 k-points and Gaussian smearing of 0.1 eV. All values are from plane waves to 600 eV and the PAW datasets B_GW and As_d. Stresses were corrected for the basis's Pulay stress. An optimiser of ours relaxed whatever the load's symmetry leaves free, until what was left should change the stress by about 1% or 0.02 GPa, though a point, even the peak, can be some 6% high where the crystal is about to give way. The highest point was then nudged, within that symmetry, and relaxed again more tightly. A fall of under 2% or 0.03 GPa isn't counted as a peak. The peak is the highest calculated point, so its strain can be off by half a step, and its stress can be about 2% low. HSE06 is a single point at r²SCAN's peak, on 216 k-points. Its stress is the slope of its energy along that path, with r²SCAN's change to the finer mesh added, so it only estimates its own peak. The runs had no spin, and at the highest stress a start from parallel moments found no lower state. r²SCAN's path was tested near its highest stress, and further back if it was unstable there. The test took the phonons by finite displacements (Phonopy), at the 16 wavevectors of a supercell of 32 atoms with 64 k-points, and long waves in every direction from the elastic constants under that stress. It misses instabilities at other wavevectors, and any that has healed by that strain. Wavevectors are in the conventional cell's reciprocal vectors. Gaps are those on the k-mesh. There is no spin–orbit coupling, zero-point motion or temperature.", "known_errors": "On the cases calculated so far, the main method missed its check against published measurements, most of them taken from abstracts or at second hand: the limit in tension should be at least the strength of the best whiskers, nanowires and sheets, and was 2.4 times that at the median of 31 axes. But it was over 10% below in 5, mostly fcc metals along [1 1 0], whose measurements are themselves doubtful. Over all, the order was right in 84% of the pairs whose measurements differ by over 30%. In a sample of cases, a finer k-mesh with less smearing moved most peaks by under 1%, but several metals' by up to 7%. Where a curve pauses, the mesh can also decide whether that pause counts as the first peak, and so change the value severalfold. Single points in a second code, our DFT code, on the same structures gave most peak stresses within 2%, and all over 1 GPa within 6%. Where PBEsol's peak was estimated in the same way as HSE06's, as a test, it missed that functional's own by 1% at the median, but by over 10% in a few cases.", "peak_stress_GPa": {"r2SCAN": 52.5, "PBEsol": 50.8, "RPBE": 45.5, "HSE06": 56.2}, "agreement": "The methods span 10.7 GPa, or 21% of their mean size.", "strain_at_the_peak_percent": {"r2SCAN": 32.5, "PBEsol": 32.5, "RPBE": 30.0}, "how_the_path_ends": {"r2SCAN, PBEsol and RPBE": "The stress passes through a smooth peak."}, "earlier_instability": "In r²SCAN no tested phonon or long wave is clearly unstable at a strain of 27.5%, where the stress is 98% of its highest.", "peak_stress_over_modulus_under_this_load_r2SCAN": 0.2, "unstrained_crystal": {"space_group": "F-43m (216)", "conventional_cell_to_which_the_indices_refer": {"r2SCAN": {"a_ang": 4.786}, "PBEsol": {"a_ang": 4.767}, "RPBE": {"a_ang": 4.839}}, "modulus_under_this_load_from_the_elastic_constants_r2SCAN_GPa": 263, "the_same_from_a_parabola_through_the_path's_first_three_points_r2SCAN_GPa": 263, "structure_r2SCAN": {"cell_ang": [[2.393, 2.393, 0.0], [0.0, 2.393, 2.393], [2.393, 0.0, 2.393]], "atoms_ang": ["B 0.000 0.000 0.000", "As 1.196 1.196 1.196"]}}, "path_r2SCAN": {"columns": ["strain_percent", "stress_GPa", "energy_meV_per_atom", "volume_change_percent", "strain_along_x_percent", "strain_along_y_percent", "the_B–As_bond_that_stretches_most_ang", "gap_eV"], "rows": ["0.0 | 0.0 | 0.0 | 0.0 | 0.0 | 0.0 | 2.072 | 1.37", "1.0 | 2.63 | 1.1 | 0.6 | -0.2 | -0.2 | 2.077 | 1.28", "2.5 | 6.57 | 7.0 | 1.6 | -0.4 | -0.4 | 2.084 | 1.16", "5.0 | 13.1 | 27.8 | 3.4 | -0.8 | -0.8 | 2.097 | 0.96", "7.5 | 19.4 | 61.9 | 5.3 | -1.0 | -1.0 | 2.112 | 0.78", "10.0 | 25.3 | 108.7 | 7.4 | -1.2 | -1.2 | 2.128 | 0.62", "12.5 | 30.9 | 167.3 | 9.6 | -1.3 | -1.3 | 2.145 | 0.47", "15.0 | 36.0 | 237.0 | 11.7 | -1.4 | -1.4 | 2.162 | 0.33", "17.5 | 40.5 | 316.6 | 14.2 | -1.4 | -1.4 | 2.182 | 0.21", "20.0 | 44.5 | 405.0 | 16.8 | -1.3 | -1.3 | 2.202 | 0.1", "22.5 | 47.6 | 501.2 | 19.5 | -1.2 | -1.2 | 2.223 | 0.0", "25.0 | 49.9 | 603.3 | 22.4 | -1.1 | -1.1 | 2.245 | 0.0", "27.5 | 51.4 | 709.6 | 25.1 | -1.0 | -1.0 | 2.266 | 0.0", "30.0 | 52.3 | 818.3 | 27.5 | -1.0 | -1.0 | 2.286 | 0.0", "32.5 | 52.5 | 928.4 | 29.8 | -1.0 | -1.0 | 2.306 | 0.0", "35.0 | 52.1 | 1038.0 | 32.3 | -1.0 | -1.0 | 2.327 | 0.0", "37.5 | 51.0 | 1145.5 | 33.7 | -1.4 | -1.4 | 2.343 | 0.0"]}, "tests_of_stability_r2SCAN": {"columns": ["strain_percent", "lowest_phonon", "stiffness_of_the_softest_long_wave_GPa"], "rows": ["27.5 | 3.37 THz at q = (0, 1, 0) | 4.8"]}, "path_PBEsol_strain_percent_and_stress_GPa": "0.0 0.01; 1.0 2.5; 2.5 6.26; 5.0 12.5; 7.5 18.6; 10.0 24.4; 12.5 29.9; 15.0 34.9; 17.5 39.5; 20.0 43.4; 22.5 46.6; 25.0 48.7; 27.5 50.0; 30.0 50.8; 32.5 50.8; 35.0 49.8; 37.5 48.2", "path_RPBE_strain_percent_and_stress_GPa": "0.0 -0.01; 1.0 2.38; 2.5 5.93; 5.0 11.8; 7.5 17.4; 10.0 22.7; 12.5 27.6; 15.0 32.1; 17.5 36.1; 20.0 39.4; 22.5 42.0; 25.0 43.8; 27.5 44.9; 30.0 45.5; 32.5 45.5; 35.0 44.9; 37.5 43.8", "at_the_highest_stress_r2SCAN": {"space_group": "I-4m2 (119)", "stresses_xx_yy_zz_yz_xz_xy_GPa_tension_positive": [0.0, 0.0, 52.5, 0.0, 0.0, 0.0], "bonds_in_the_cell_with_their_lengths_unstrained_and_here_ang": ["4 B–As: 2.07 to 2.31"], "structure": {"cell_ang": [[2.369, 2.369, 0.0], [0.0, 2.369, 3.171], [2.369, 0.0, 3.171]], "atoms_ang": ["B 0.000 0.000 0.000", "As 1.184 1.184 1.585"]}}, "gaps_there_on_HSE06's_mesh_eV": {"HSE06": 0.0, "r2SCAN": 0.0}, "run_times": ["r²SCAN relaxation of the crystal, in VASP (2 atoms): 215 s on 16 vCPUs (AMD EPYC).", "r²SCAN relaxations along the path, in VASP, 2 runs (2 atoms): 243 to 1,221 s each on 16 vCPUs (AMD EPYC, Intel Xeon).", "r²SCAN single point at the peak, and a trial of moments, in VASP (2 atoms): 328 s on 16 vCPUs (AMD EPYC).", "HSE06 single point at the peak, in VASP (2 atoms): 152 s on 32 vCPUs (AMD EPYC).", "r²SCAN single point at the peak, in VASP (2 atoms): 15 s on 16 vCPUs (AMD EPYC).", "r²SCAN phonons and stiffness of the unstrained crystal, in VASP (32 atoms): 1,911 s on 32 vCPUs (AMD EPYC).", "r²SCAN phonons and stiffness of the strained crystal, in VASP (32 atoms): 1,403 s on 32 vCPUs (AMD EPYC).", "PBEsol relaxation of the crystal, in VASP (2 atoms): 19 s on 16 vCPUs (Intel Xeon).", "PBEsol relaxations along the path, in VASP (2 atoms): 463 s on 16 vCPUs (Intel Xeon).", "RPBE relaxation of the crystal, in VASP (2 atoms): 25 s on 16 vCPUs (AMD EPYC).", "RPBE relaxations along the path, in VASP (2 atoms): 414 s on 16 vCPUs (AMD EPYC)."]}